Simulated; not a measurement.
{"material": "amorphous Ge₂₆As₁₆Ga₁₂Se₃₄Te₁₂", "family": "chalcogenide glasses", "design": {"Ge": 26, "As": 16, "Sb": 0, "Si": 0, "Ga": 12, "chalcogens": {"Se": 74, "Te": 26}}, "nominal_atomic_percent": {"Ge": 26, "As": 16, "Ga": 12, "Se": 34.04, "Te": 11.96}, "method": "One small cell of this glass, which a learned potential quenched from the melt. r²SCAN-D3 in the DFT code relaxed the atoms without spin, in a cell whose volume the potential had set, and HSE06 was run on the result. A gap lies between a cell's highest filled and lowest empty levels at Γ. The gap without tail states leaves about four orbitals per hundred atoms out of each band. The formation energy is from the elements' crystals, with no correction. The quench is many orders of magnitude faster than any real melt's, and the glass has no hydrogen or pores, so a deposited film may be denser or lighter. This composition may crystallise or unmix when it is really melted. In tests r²SCAN-D3 lowered the potential's resting cells by 20 to 75 meV/atom, so the potential's structures are approximate.", "check_against_measurements": "None of these values has been checked against measurements.", "atoms_in_the_cell": {"As": 13, "Ga": 9, "Ge": 21, "Se": 27, "Te": 10}, "shows_crystalline_order": false, "formation_energy_ev_per_atom": -0.143, "r2scan_gap_ev": 0.482, "r2scan_gap_without_tail_states_ev": 1.139, "hse06_gap_ev": 0.832, "hse06_gap_without_tail_states_ev": 1.533, "relaxation": {"converged": true, "steps": 8, "energy_change_ev": -1.444, "largest_force_left_ev_per_angstrom": 0.053}, "structure_from_the_learned_potential": {"cubic_cell_side_angstrom": 13.12, "positions_angstrom": {"As": [[11.827, 1.907, 9.812], [3.514, 4.117, 6.466], [5.299, 6.975, 5.98], [8.575, 0.172, 9.788], [12.642, 9.92, 6.483], [7.966, 11.318, 11.312], [11.876, 11.363, 8.366], [4.167, 3.968, 4.086], [4.295, 6.691, 10.008], [6.304, 5.178, 4.56], [10.553, 0.335, 11.207], [9.773, 1.497, 2.328], [7.064, 13.02, 12.817]], "Ga": [[7.235, 3.598, 6.235], [10.852, 1.096, 6.038], [9.659, 4.698, 11.093], [1.526, 0.279, 12.982], [3.155, 11.653, 1.945], [13.075, 6.264, 3.725], [5.008, 7.953, 2.303], [12.333, 10.482, 11.871], [3.731, 11.804, 8.19]], "Ge": [[10.383, 3.602, 3.471], [3.731, 5.848, 2.452], [3.9, 1.707, 6.729], [2.174, 10.696, 11.264], [7.06, 13.01, 4.387], [10.446, 8.798, 5.843], [13.009, 7.629, 7.306], [8.17, 6.691, 11.308], [6.009, 10.078, 10.166], [6.075, 6.482, 8.302], [9.143, 1.247, 12.998], [13.07, 3.565, 11.204], [1.065, 4.688, 9.217], [9.12, 6.638, 3.78], [9.05, 10.114, 0.138], [5.742, 6.553, 12.056], [7.337, 8.336, 3.05], [4.617, 10.927, 4.846], [2.373, 0.635, 4.977], [6.539, 1.512, 10.917], [0.987, 4.093, 6.69]], "Se": [[1.398, 6.82, 5.637], [0.741, 7.045, 9.438], [3.447, 0.927, 8.952], [7.445, 1.764, 2.851], [11.241, 7.962, 3.509], [1.043, 9.094, 12.523], [11.14, 9.712, 9.923], [6.324, 1.352, 6.45], [5.183, 8.606, 13.104], [10.866, 6.69, 7.077], [11.085, 11.194, 0.647], [9.329, 5.093, 1.984], [4.584, 13.077, 3.392], [7.156, 4.409, 8.503], [10.315, 3.582, 9.059], [3.334, 9.528, 3.163], [6.07, 11.426, 8.111], [2.719, 9.867, 9.16], [9.476, 7.817, 12.982], [9.718, 3.324, 5.788], [0.526, 12.485, 10.953], [11.64, 4.971, 12.426], [7.912, 10.513, 2.212], [0.902, 12.401, 1.907], [2.485, 11.512, 6.063], [12.703, 3.862, 3.65], [7.991, 3.223, 12.233]], "Te": [[10.961, 12.842, 3.814], [1.668, 2.807, 13.022], [1.38, 6.368, 1.542], [3.959, 12.117, 12.561], [9.53, 12.231, 7.331], [7.913, 8.229, 9.155], [0.225, 1.404, 6.944], [5.071, 4.617, 0.565], [3.582, 4.228, 9.898], [7.056, 8.917, 5.613]]}}, "structure_relaxed_by_dft": {"cubic_cell_side_angstrom": 13.12, "positions_angstrom": {"As": [[11.825, 1.934, 9.852], [3.409, 4.345, 6.511], [5.595, 7.096, 5.971], [8.862, 13.102, 10.09], [12.271, 9.924, 6.41], [7.875, 11.223, 11.407], [11.891, 11.217, 8.462], [4.23, 4.108, 4.105], [4.304, 6.718, 10.007], [6.394, 5.221, 4.572], [10.857, 0.364, 11.45], [9.646, 1.451, 2.417], [7.086, 13.078, 12.8]], "Ga": [[7.212, 3.579, 6.203], [11.031, 1.188, 5.931], [9.633, 4.652, 11.067], [1.496, 0.29, 12.965], [3.221, 11.563, 1.868], [13.016, 6.365, 3.72], [5.034, 8.026, 2.308], [12.403, 10.415, 11.892], [3.766, 11.996, 8.206]], "Ge": [[10.423, 3.587, 3.389], [3.776, 5.932, 2.475], [3.762, 1.906, 6.633], [2.297, 10.613, 11.25], [6.96, 13.111, 4.227], [10.343, 8.453, 5.793], [12.926, 7.638, 7.302], [8.153, 6.655, 11.352], [5.906, 10.004, 10.074], [6.1, 6.441, 8.316], [9.214, 1.192, 13.019], [13.047, 3.634, 11.123], [1.081, 4.724, 9.133], [8.923, 6.448, 3.849], [9.112, 10.077, 0.148], [5.727, 6.549, 12.074], [7.396, 8.296, 2.974], [4.621, 10.969, 4.808], [2.21, 0.719, 4.947], [6.786, 1.528, 10.743], [0.792, 4.161, 6.589]], "Se": [[1.317, 6.981, 5.583], [0.669, 7.103, 9.438], [3.386, 1.118, 8.9], [7.358, 1.926, 2.777], [11.075, 7.939, 3.5], [1.178, 9.043, 12.51], [11.047, 9.643, 10.037], [6.245, 1.374, 6.349], [5.219, 8.611, 13.095], [10.842, 6.502, 7.041], [11.201, 10.98, 0.746], [9.211, 4.986, 1.973], [4.558, 13.08, 3.342], [7.124, 4.331, 8.489], [10.162, 3.429, 9.078], [3.314, 9.554, 3.166], [6.142, 11.567, 8.238], [2.899, 9.934, 9.126], [9.585, 7.798, 12.905], [9.734, 3.308, 5.723], [0.619, 12.332, 10.921], [11.538, 4.881, 12.451], [7.905, 10.522, 2.152], [1.024, 12.417, 1.944], [2.561, 11.581, 6.078], [12.695, 3.901, 3.535], [8.01, 3.13, 12.31]], "Te": [[10.604, 12.676, 3.888], [1.368, 2.794, 0.004], [1.384, 6.422, 1.601], [4.004, 12.114, 12.521], [9.65, 12.437, 7.569], [7.925, 8.175, 9.167], [0.279, 1.321, 6.959], [5.019, 4.606, 0.557], [3.561, 4.276, 10.025], [7.528, 8.995, 5.59]]}}, "run_times": ["a learned potential's quench at 0.5 K/ps in LAMMPS, 4 melts to a run, 4 runs (400 to 401 atoms): 5,470 to 8,622 s each on 4 vCPUs (AMD EPYC).", "a learned potential's quench of 6 small cells in LAMMPS (80 atoms): 282 s on 4 vCPUs (AMD EPYC).", "r²SCAN-D3 relaxation, 6 runs (78 to 80 atoms): 81 to 247 s each on 16 vCPUs (AMD EPYC, Intel Xeon).", "r²SCAN-D3 single point, 6 runs (78 to 80 atoms): 9 to 32 s each on 16 vCPUs (AMD EPYC, Intel Xeon).", "HSE06 single point, 6 runs (78 to 80 atoms): 25 to 83 s each on 16 vCPUs (AMD EPYC)."]}